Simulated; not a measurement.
{"formula": "Al3AsTe3", "space_group": "Cm", "property": "phonon spectrum", "method": {"name": "harmonic phonons by finite displacements in r²SCAN+rVV10", "program": "The DFT code for the forces and phonopy 4.13 for the dynamical matrices, with our own scripts for the force constants, their interpolation and the sums", "known_error": "In our tests of r²SCAN on insulators without moments, the highest optical frequency at Γ, without any longitudinal shift, was typically 1.3% from the measured one (91 crystals) and the entropy at 298 K 1.2% (62), with nine in ten within about 6 and 4%, but one soft polar mode was 30% too low. Those tests had phonopy's usual interpolation, and not this one, which hasn't been tested against measurement. It's least sure for the softest sound waves, which it can make too stiff or too soft, and so for the displacements, above all in layers, chains or molecules."}, "notes": ["The force constants are from frozen waves at 6 distinct wavevectors, on a superlattice that is at least 8 Å across.", "The LO–TO splitting is from Born charges and ε∞ found by perturbation theory with r²SCAN.", "The optical frequencies at Γ are without the shift of the longitudinal modes.", "On a superlattice under 10 Å across the displacements may be off by 5% or more, since it has few of the long waves on which they rest.", "The sums over the modes are given whether or not the crystal survives to each temperature, and leave out anharmonicity and thermal expansion.", "An instability between the calculated wavevectors could be missed, as could a weak one to a uniform strain.", "The Debye temperature is that of a Debye spectrum with the same mean frequency, and can lie far from the usual one, which rests on the sound waves.", "Wavevectors q are in the reciprocal axes of the conventional cell.", "The values leave out spin–orbit coupling.", "The remaining notes are on the crystal's structure and ground state.", "Without spin–orbit coupling, a narrow gap in r²SCAN+rVV10 of a compound of Sb, Te, Hg or Tl can be too wide as well as too narrow."], "structure": {"cell": {"a": 13.712, "b": 4.106, "c": 7.215, "beta": 99.01}, "sites": [["Al", "2a", 0, 0, 0], ["Al", "2a", 0.2459, 0, 0.7811], ["Al", "2a", 0.4973, 0, 0.5325], ["As", "2a", 0.4299, 0, 0.8302], ["Te", "2a", 0.1869, 0, 0.0964], ["Te", "2a", 0.6904, 0, 0.554], ["Te", "2a", 0.9228, 0, 0.3243]], "relaxed_in": "r²SCAN+rVV10", "starting_structure": "a guess, made by putting other elements into a known structure and scaling its cell"}, "values": {"has_imaginary_modes": false, "highest_frequency_cm-1": 397, "optical_frequencies_at_gamma_cm-1": [40, 55, 65, 83, 87, 100, 126, 160, 172, 259, 271, 272, 309, 315, 328, 336, 366, 382], "highest_longitudinal_frequency_at_gamma_cm-1": 392, "frequencies_at_zone_boundary_cm-1": {"q = (1, 0, 0)": [34, 38, 43, 47, 51, 61, 76, 83, 93, 125, 158, 170, 257, 273, 274, 309, 319, 331, 352, 383, 397], "q = (1, 0, 1/2)": [36, 49, 54, 67, 74, 75, 78, 90, 92, 123, 148, 155, 255, 272, 276, 304, 315, 333, 346, 371, 392], "q = (0, 0, 1/2)": [37, 45, 47, 61, 65, 69, 79, 99, 104, 117, 142, 169, 257, 272, 288, 303, 315, 320, 344, 356, 391], "q = (1/2, 1/2, 1/2)": [47, 57, 68, 78, 82, 84, 90, 98, 113, 151, 158, 179, 255, 278, 300, 306, 315, 329, 338, 353, 372], "q = (1/2, 1/2, 0)": [63, 70, 76, 78, 85, 90, 100, 110, 115, 142, 153, 170, 261, 277, 301, 304, 307, 317, 334, 339, 366]}, "dispersion_cm-1": {"(ζ, 0, 0)": {"ζ = 0": [0, 0, 0, 40, 55, 65, 83, 87, 100, 127, 160, 174, 259, 271, 272, 309, 327, 331, 336, 374, 390], "ζ = 1/4*": [12, 14, 28, 40, 54, 64, 83, 83, 97, 128, 162, 172, 259, 271, 272, 309, 326, 331, 340, 376, 391], "ζ = 1/2*": [23, 26, 40, 51, 55, 60, 75, 83, 91, 129, 164, 168, 258, 272, 273, 309, 323, 331, 345, 380, 393], "ζ = 3/4*": [31, 34, 41, 49, 54, 63, 74, 83, 89, 127, 160, 169, 257, 273, 274, 309, 320, 331, 350, 382, 396], "ζ = 1": [34, 38, 43, 47, 51, 61, 76, 83, 93, 125, 158, 170, 257, 273, 274, 309, 319, 331, 352, 383, 397]}, "(0, ζ, 0)": {"ζ = 0": [0, 0, 0, 41, 55, 65, 83, 87, 100, 126, 160, 172, 264, 271, 277, 315, 328, 336, 338, 366, 382], "ζ = 1/4*": [36, 51, 61, 65, 76, 80, 95, 99, 117, 132, 157, 165, 264, 276, 291, 310, 318, 328, 331, 351, 372], "ζ = 1/2*": [60, 71, 74, 81, 88, 88, 101, 110, 115, 142, 154, 169, 261, 278, 301, 304, 307, 317, 333, 339, 366], "ζ = 3/4*": [50, 57, 64, 71, 71, 77, 93, 96, 115, 132, 154, 163, 265, 272, 290, 303, 317, 329, 335, 362, 380], "ζ = 1": [34, 38, 43, 47, 51, 61, 76, 83, 93, 125, 158, 170, 257, 273, 274, 309, 319, 331, 352, 383, 397]}, "(0, 0, ζ)": {"ζ = 0": [0, 0, 0, 40, 55, 65, 83, 87, 100, 126, 160, 172, 259, 272, 285, 309, 316, 328, 342, 369, 391], "ζ = 1/8*": [14, 14, 24, 41, 59, 66, 83, 84, 101, 125, 159, 172, 259, 271, 285, 308, 316, 327, 342, 368, 391], "ζ = 1/4*": [26, 27, 43, 45, 67, 69, 80, 82, 104, 122, 153, 171, 258, 271, 286, 306, 315, 325, 343, 363, 391], "ζ = 3/8*": [34, 38, 45, 59, 66, 68, 80, 90, 106, 119, 146, 169, 257, 272, 287, 304, 315, 321, 344, 358, 391], "ζ = 1/2": [37, 45, 47, 61, 65, 69, 79, 99, 104, 117, 142, 169, 257, 272, 288, 303, 315, 320, 344, 356, 391]}}, "density_of_states": {"bin_width_cm-1": 20, "percent_of_modes": [0, 2, 9, 14, 12, 6, 3, 7, 5, 0, 0, 0, 2, 8, 3, 11, 8, 4, 4, 2]}, "mean_frequency_cm-1": 189, "mean_frequency_by_element_cm-1": {"Al": 283, "As": 167, "Te": 103}, "debye_temperature_of_the_mean_frequency_K": 363, "widest_gap_cm-1": 76, "branch_groups": [{"branches": 12, "range_cm-1": [0, 179], "kinetic_energy_percent": {"Te": 70, "As": 19, "Al": 11}}, {"branches": 9, "range_cm-1": [255, 397], "kinetic_energy_percent": {"Al": 85}}], "zero_point_energy_meV_per_atom": 35.2, "vibrational_free_energy_meV_per_atom": {"50 K": 34, "100 K": 30, "200 K": 9, "298 K": -21, "600 K": -157, "1000 K": -396}, "vibrational_entropy_J_per_K_mol_atoms": {"50 K": 5.2, "100 K": 13.1, "200 K": 25.4, "298 K": 34.2, "600 K": 50.8, "1000 K": 63.3}, "isochoric_heat_capacity_J_per_K_mol_atoms": {"50 K": 8.4, "100 K": 14.6, "200 K": 20.7, "298 K": 22.8, "600 K": 24.4, "1000 K": 24.7}, "isochoric_specific_heat_at_298_K_J_per_g_K": 0.296, "mean_on_site_force_constant_N_per_m": {"Al": 140, "As": 158, "Te": 114}, "rms_displacement_along_one_axis_at_298_K_Å": {"Al": 0.106, "As": 0.096, "Te": 0.109}, "rms_displacement_along_one_axis_at_0_K_Å": {"Al": 0.054, "As": 0.043, "Te": 0.041}, "rms_displacement_by_axis_at_298_K_Å": {"Al": {"a": 0.105, "b": 0.107, "c": 0.107}, "As": {"a": 0.094, "b": 0.097, "c": 0.097}, "Te": {"a": 0.105, "b": 0.118, "c": 0.105}}}, "ground_state": {"method": "r²SCAN+rVV10", "program": "dft", "energy_above_hull_meV_per_atom": 23, "magnetic_order": "none"}, "notes_on_the_results": {"notes": ["For the interpolation, each force constant, apart from the dipoles' part, which is summed by Ewald's method, is shared among its pair's periodic images, with weights that fall as the seventh power of their distance, and the shares are then adjusted to meet Born and Huang's conditions of rotational invariance and zero stress. That leaves the modes at the superlattice's own wavevectors as they were calculated.", "The zone's boundary is listed only where a wave doubles the cell. The softest mode there has 98% of its kinetic energy on Te, and moves the atoms mostly along b. Te moves furthest.", "The dispersion's lines are in the reciprocal axes of the conventional cell, and run from Γ up to the wave that doubles the primitive cell. A point with * is interpolated, which is least sure for the lowest branches, and can make a real mode imaginary, or an imaginary one real. At ζ = 0 the longitudinal modes have their shift for that direction. On a superlattice under 10 Å across, a low mode with * can be off by half or more, as one was in our test of HfVGe.", "The remaining notes are on the crystal's structure and ground state.", "Another structure of this formula, one built by analogy in space group Pmn2_1, lies 7 meV per atom below the crystal."]}, "run_times": {"this_property": ["r²SCAN+rVV10 single point, 113 runs: from 11 s (7 atoms, 288 k-points) to 39 s (14 atoms, 144 k-points) on 16 vCPUs (AMD EPYC), summing to 44 min.", "r²SCAN DFPT permittivity and Born charges with their ground state (7 atoms, 128 k-points, 784-point k-mesh for the density and further k-points of its own for the field's response): 88 s on 16 vCPUs (AMD EPYC).", "phonopy, phonon spectrum and thermal properties from given force constants (7 atoms): 2 s on 4 vCPUs (Intel Xeon).", "phonopy, phonon spectrum and thermal properties from given force constants (7 atoms): 12 s on 1 vCPU (Intel Xeon).", "phonopy, phonon density of states from given force constants (7 atoms): 5 s on 1 vCPU (Intel Xeon).", "phonopy, phonon dispersion from given force constants (7 atoms): 1 s on 1 vCPU (Intel Xeon).", "Together these used 12 vCPU-hours."]}}